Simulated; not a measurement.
{"series": "Pairs of Si on a site of In with a defect on a site of P in zinc-blende InP, at the charge 0", "what_changes": "the partner", "about": "These values are gathered from the members' own records, and the series may have further members that aren't given here. A pair of members is compared in the methods that have both. The methods disagree on it if two put it in opposite orders, each by more than any stated margin, and it's otherwise too close to tell if one is within that margin. Signs are counted likewise. A percentage is null where the mean size is within the margin. Agreement between methods doesn't show that they're right.", "quantities": [{"quantity": "the relaxation volume, in Å³", "methods_and_checks": ["Plane-wave PAW DFT, from supercells' stresses, with each method on its own lattice. Against measurements, and as a share of their mean size, HSE06 missed the volumes of 12 dopants in Si, Ge, GaAs and diamond by 20% on average, the pressure shifts of 16 levels in Si, Ge, GaAs and InP by 19%, and the traceless dipoles of 6 defects in Si and diamond by 26%, with every clear sign right. Most of those levels' shifts are largely the band's own. No other host was checked, and so no oxide or nitride."], "members": [{"member": "C on a site of P", "HSE06": -42.8, "DD-r²SCAN": -41.9, "r²SCAN": -42.3}, {"member": "O on a site of P", "HSE06": -33.2, "DD-r²SCAN": -33.4, "r²SCAN": -33.8}, {"member": "a vacancy of P", "HSE06": -26.2, "DD-r²SCAN": -26.5, "r²SCAN": -27.0}], "agreement": {"margin": 0.7, "all methods": {"on_each_member's_sign": {"agree": 3, "disagree": 0}, "on_each_pair's_order": {"agree": 3, "disagree": 0}}, "DD-r²SCAN against HSE06": {"on_each_member's_sign": {"agree": 3, "disagree": 0}, "on_each_pair's_order": {"agree": 3, "disagree": 0}, "mean_difference": 0.133, "mean_absolute_difference_as_percent_of_the_mean_size": 1.4, "mean_absolute_difference_in_changes_between_members_as_percent_of_their_mean_size": 7.2}, "r²SCAN against HSE06": {"on_each_member's_sign": {"agree": 3, "disagree": 0}, "on_each_pair's_order": {"agree": 3, "disagree": 0}, "mean_difference": -0.3, "mean_absolute_difference_as_percent_of_the_mean_size": 1.9, "mean_absolute_difference_in_changes_between_members_as_percent_of_their_mean_size": 7.8}}}]}